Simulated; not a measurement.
{"material": "Pm-3m Ti₃InN(110) on F-43m CdS(110)", "family": "metals on semiconductors and insulators", "design": {"substrate": "CdS F-43m", "film": "Ti3InN", "fit": 1}, "method": "One abrupt interface between two stoichiometric slabs in vacuum, at 0 K, with the film strained to the substrate. Indices are on the axes of each space group's standard setting. Each crystal was relaxed beforehand in r²SCAN+rVV10 in VASP. The learned potential PET-MAD ranked its faces and endings, and with D3 chose the arrangement, and but for magnetic metals and some other magnets set the film's thinning and inner displacements and each slab's far face, which DFT holds as they are. r²SCAN+rVV10 in our DFT code (PAW, 480 eV, dipole correction) relaxed up to 6 Å on each side of the interface, and the same atoms of each slab alone, for up to three pairs of endings. The values are those of the pair with the highest work of separation less the cost of its two cuts, which is the potential's less what the bare slabs gain in DFT. Band edges are those of the unstrained bulk crystals in HSE06, plus any spin–orbit shift from r²SCAN in VASP, lined up by the atoms' potentials in each slab's middle, and followed to the interface along any field there.", "check_against_measurements": {"summary": "The barriers were compared with published measurements on 249 pairs, whatever face was measured and with a pair's two barriers related by its measured gap, and were 0.45 eV off for electrons and 0.53 for holes (root mean square), with the largest misses on wide gaps. Their differences between two substrates under one metal beat predicting none, though for electrons only narrowly without the gaps of over 5 eV, but those between two metals on one substrate didn't: they were 0.44 eV off against 0.38, though 70% of those measured at 0.2 eV or more had the right sign. The works were compared with those of 62 pairs, mostly from liquid drops on ceramics or glass and then raised by 28% (the median by which the solid metals' calculated surface energies exceed their liquids' measured surface tensions), and were 0.76 J/m² too high on average, most of all on nitrides, SiC and diamond, and their differences were worse than predicting none (1.04 against 0.54 J/m²). The dipole is unchecked. Where two metals' barriers were calculated to differ by 0.65 eV or more, the measured difference was typically a third of that, so a ranking of metals is the calculation's, and may not hold in real contacts. The 25 electron barriers that were calculated at 0.6 eV or less, with 1.5 eV or more for holes, were 0.5 eV too low on average. About a fifth of the library was added after this comparison: most of its magnets, ordered alloys and semimetals, every crystal of over 24 atoms, and those with Pr, Nd or a noble gas. Eleven electron barriers with those metals, seven of them Cr's, were then 0.77 eV off, or 0.43 without Cr on BN, which was 2.2 eV too low. Three more were stopped unfinished.", "properties": {"electron barrier": {"bar": "missed, with an error in a change of substrate of 0.63 eV, against a bar of 0.40 and 1.31 for predicting no change", "least_change_taken_as_resolved": "0.65 eV"}, "hole barrier": {"bar": "missed, with an error in a change of substrate of 0.80 eV, against a bar of 0.40 and 1.71 for predicting no change", "least_change_taken_as_resolved": "0.8 eV"}}, "failed": {"a barrier's change between two metals on one substrate": "an error of 0.44 eV, against a bar of 0.40 and 0.38 for predicting no change", "work of separation": "an error in a change of 1.04 J/m², against a bar of 0.45 and 0.54 for predicting no change"}}, "known_limit": "Against measurements of liquid metals on crystals with a gap, this method's works of separation did worse than predicting no change. They are those of ideal, clean faces, and can be many times the measured ones, above all on diamond, SiC and nitrides. Our DFT code often warns that a k-mesh, which is shifted off Γ, lacks the crystal's symmetry. For 107 bulk crystals with that warning, the HSE06 gaps were within 0.1 eV of VASP's. Its effect on the slabs is untested.", "warnings": ["Nothing tests how far the two crystals would react in time, or whether this interface could be grown. Other faces, endings or oxygen contents can give very different values."], "caution": "Some of these results are doubtful; see the notes after them.", "substrate": {"formula": "CdS", "space_group": "F-43m", "lattice_lengths_A": [5.862, 5.862, 5.862], "face": "(110)", "cells_in_the_ending": 1, "outer_planes_before_relaxing": "CdS, CdS at 2.1 Å", "on_the_relaxed_bare_face": "each element's outermost atom lies at a depth of 0.0 Å for S and 0.7 Å for Cd", "hse06_gap_eV": 2.11, "r2scan_rvv10_gap_without_spin_orbit_coupling_eV": 1.5, "spin_orbit_coupling_included": true, "bare_ionisation_energy_eV": 6.69, "bare_electron_affinity_eV": 4.58}, "film": {"formula": "Ti3InN", "space_group": "Pm-3m", "lattice_lengths_A": [4.179, 4.179, 4.179], "face": "(110)", "cells_in_the_ending": 1, "outer_planes_before_relaxing": "Ti₂, TiInN at 1.5 Å, Ti₂ at 3.0 Å", "on_the_relaxed_bare_face": "each element's outermost atom lies at a depth of 0.0 Å for Ti, 1.3 Å for In and 1.5 Å for N", "note": "The lattice lengths are the unstrained crystal's, and the bare levels the strained film's.", "bare_work_function_eV": 3.48}, "fit": "1 cell of Ti₃InN(110) on 1 of CdS(110), with [001] along [1-10], in 24.3 Å² and 42 atoms; the film is strained by −0.8% and −0.8% in the plane and +1.0% along its normal", "values": {"electron_barrier_eV": 0.04, "hole_barrier_eV": 2.07, "work_of_separation_J_per_m2": 2.91, "shortest_distance_across_A": 2.35, "interface_dipole_eV": -1.14}, "standard_errors": {"electron_barrier_eV": 0.2, "hole_barrier_eV": 0.2, "interface_dipole_eV": 0.2}, "definitions": {"electron_barrier_eV": "The substrate's conduction edge less the Fermi level.", "hole_barrier_eV": "The Fermi level less the substrate's valence edge.", "work_of_separation_J_per_m2": "The energy to part the interface into two relaxed slabs, with the film still strained.", "shortest_distance_across_A": "The shortest distance between an atom of the substrate and one of the film.", "interface_dipole_eV": "How far joining raises the film's levels against the substrate's, from where a common vacuum level puts them.", "standard_errors": "Rough allowances for tied endings, a field in a slab, charge in r²SCAN's bands or a semimetal's gap on the k-mesh. They aren't statistical, and leave out the method's own error."}, "search": ["the learned potential PET-MAD, with D3's dispersion, relaxed 32 placings of 3 pairs of endings, and has a work of separation of 2.88 J/m² for this one", "CdS ends, before relaxing and in one cell of its face, in CdS, CdS at 2.1 Å", "Ti₃InN ends, before relaxing and in one cell of its face, in Ti₂, TiInN at 1.5 Å, Ti₂ at 3.0 Å"], "other_endings": ["in the same DFT with Ti₃InN ending in Ti, TiInN at 1.5 Å, Ti₂ at 3.0 Å (the cut goes through a plane of Ti₂, and leaves it partly filled, with Ti), which ranks 0.92 J/m² behind: electron barrier −0.21 eV, hole barrier 2.32 eV, dipole −1.22 eV and work of separation 2.02 J/m², with a bare work function of 3.16 eV for Ti₃InN and Ti–S nearest across (its joined cell's furthest atom, of Cd, moved 0.95 Å; less sure, for charge in r²SCAN's own bands and a negative barrier)", "in the same DFT with Ti₃InN ending in TiInN, Ti₂ at 1.5 Å, TiInN at 3.0 Å, which ranks 1.46 J/m² behind: electron barrier 0.03 eV, hole barrier 2.08 eV, dipole −0.79 eV and work of separation 1.47 J/m², with a bare work function of 3.82 eV for Ti₃InN and Ti–S nearest across (its joined cell's furthest atom, of Cd, moved 0.49 Å; less sure, for charge in r²SCAN's own bands)"], "bonding": "shortest distance across 2.35 Å (Ti–S, the film's atom first); contacts within 1.17 times their covalent radii and 0.7 Å of both atoms' shortest: Ti–S 8.2 per nm² at 2.35–2.39 Å, Ti–Cd 20.6 per nm² at 2.93–2.98 Å", "structure": {"cell_A": [[4.145, 0.0, 0.0], [0.0, 5.862, 0.0], [0.0, 0.0, 48.0]], "symbols": "Cd S Cd S Cd S Cd S Cd S Cd S Cd S Cd S Cd S Cd S Cd S Ti In N Ti Ti Ti In N Ti Ti Ti In N Ti Ti Ti In N Ti Ti", "substrate_atoms": 22, "positions_from_the_learned_potential_A": [[0.01, 0.44, 8.03], [2.08, 1.59, 7.38], [2.08, 2.96, 9.48], [0.01, 4.42, 9.65], [0.0, 0.05, 11.71], [2.08, 1.51, 11.62], [2.07, 2.93, 13.72], [0.0, 4.4, 13.72], [0.0, 0.0, 15.79], [2.07, 1.47, 15.79], [2.07, 2.93, 17.87], [0.0, 4.4, 17.87], [0.0, 0.0, 19.94], [2.07, 1.47, 19.94], [2.07, 2.93, 22.01], [0.0, 4.4, 22.01], [0.0, 0.01, 24.06], [2.08, 1.45, 24.08], [2.08, 2.96, 26.06], [0.01, 4.41, 26.12], [0.02, 4.96, 28.59], [2.09, 1.85, 28.37], [0.03, 1.89, 40.62], [0.03, 4.82, 40.47], [2.11, 1.89, 40.37], [2.1, 3.41, 39.12], [2.1, 0.37, 39.12], [0.02, 4.81, 37.59], [0.03, 1.89, 37.57], [2.1, 4.82, 37.58], [2.1, 0.41, 36.09], [2.1, 3.36, 36.09], [0.02, 1.88, 34.65], [0.03, 4.82, 34.6], [2.1, 1.89, 34.62], [2.1, 3.36, 33.14], [2.1, 0.42, 33.16], [0.02, 4.84, 31.56], [0.02, 1.91, 31.67], [2.09, 4.83, 31.68], [2.09, 0.4, 30.19], [2.1, 3.46, 30.14]], "relaxed_positions_A": [[0.01, 0.44, 8.03], [2.08, 1.59, 7.38], [2.08, 2.96, 9.48], [0.01, 4.42, 9.65], [0.0, 0.05, 11.71], [2.08, 1.51, 11.62], [2.07, 2.93, 13.72], [0.0, 4.4, 13.72], [0.0, 0.0, 15.79], [2.07, 1.47, 15.79], [2.07, 2.93, 17.87], [0.0, 4.4, 17.87], [0.0, 0.0, 19.94], [2.07, 1.47, 19.94], [2.07, 2.93, 22.01], [0.0, 4.4, 22.01], [0.01, 0.01, 24.08], [2.08, 1.45, 24.06], [2.08, 2.97, 26.06], [0.01, 4.41, 26.14], [0.02, 4.93, 28.62], [2.09, 1.84, 28.37], [0.02, 1.89, 40.65], [0.02, 4.83, 40.5], [2.1, 1.89, 40.4], [2.09, 3.41, 39.15], [2.09, 0.37, 39.15], [0.01, 4.82, 37.62], [0.02, 1.89, 37.6], [2.08, 4.82, 37.61], [2.09, 0.41, 36.11], [2.09, 3.36, 36.12], [0.02, 1.88, 34.64], [0.02, 4.81, 34.61], [2.09, 1.89, 34.64], [2.09, 3.33, 33.12], [2.09, 0.41, 33.15], [0.02, 4.82, 31.58], [0.02, 1.89, 31.62], [2.09, 4.81, 31.66], [2.09, 0.39, 30.21], [2.09, 3.43, 30.15]], "largest_force_eV_per_A": 0.046}, "notes_on_the_results": {"warnings": ["The Fermi level has reached r²SCAN's own conduction band, whose carriers hold it back, so the barriers are less sure. The edges are read just behind the relaxed atoms.", "The crystals have begun to react or mix, and the values include that. These atoms have lost at least half of their shortest bonds to their own crystal, and are bonded to the other: 1 Cd of CdS (from S to Ti) and 1 S of CdS (from Cd to Ti)."]}, "run_times": ["structure search with the learned potential PET-MAD and D3 (42 atoms): 136 s on 16 vCPUs (Intel Xeon).", "r²SCAN+rVV10 potentials and edges of a bulk crystal in our DFT code (2 atoms): 13 s on 16 vCPUs (Intel Xeon).", "HSE06 band edges of a bulk crystal in our DFT code (2 atoms): 7 s on 16 vCPUs (Intel Xeon).", "r²SCAN+rVV10 relaxation of a slab in our DFT code, 7 runs (20 to 42 atoms): 25 to 202 s each on 16 vCPUs (AMD EPYC, Intel Xeon).", "r²SCAN+rVV10 single point of a slab in our DFT code, 7 runs (20 to 42 atoms): 21 to 112 s each on 16 vCPUs (AMD EPYC, Intel Xeon)."]}